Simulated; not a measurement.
{"series": "Adsorption of HBr on bixbyite Y₂O₃(111)", "what_changes": "how the surface is ended", "about": "These values are gathered from the members' own records, and the series may have further members that aren't given here. A pair of members is compared in the methods that have both. The methods disagree on it if two put it in opposite orders, each by more than any stated margin, and it's otherwise too close to tell if one is within that margin. Signs are counted likewise. A percentage is null where the mean size is within the margin. Agreement between methods doesn't show that they're right.", "quantities": [{"quantity": "adsorption energy, in eV", "methods_and_checks": ["Plane-wave PAW DFT, with one adsorbate in a periodic slab's cell. A learned potential proposed the poses, r²SCAN+rVV10 relaxed the best, and the other functionals took its lowest structure, which they relaxed again on metals and left as it was elsewhere, so another form may be lower in them. Each value is for the lowest structure found in which the adsorbate stays whole, counted from the clean slab and the free adsorbate, and is negative for binding. A member that reacted in every start, or in effect in its lowest structure, is missing. Reactions weren't searched for and no barrier was calculated, so a member with no remark on a lower product may be only metastable too. Members can also differ in their cell, as each one's coverage shows, and unlike surfaces in their slab's thickness and in how fully they're ended."], "members": [{"member": "bare bixbyite Y₂O₃(111)", "note": "0.5 per nm²; Br bonded to the surface's Y at 3.25 Å; the search also met a lower product of a reaction, at -3.66 eV in r²SCAN+rVV10; its class is unchecked against measurements", "r²SCAN+rVV10": -0.52, "rev-vdW-DF2": -0.45, "RPBE-D3": -0.38, "HSE06-D3": -0.55, "ωB97M-V": -0.52}, {"member": "fluorinated bixbyite Y₂O₃(111), with 3.1 bridging F per nm²", "note": "0.5 per nm²; Br bonded to the surface's Y at 3.35 Å; the search also met a lower product of a reaction, at -2.88 eV in r²SCAN+rVV10; its class is unchecked against measurements", "r²SCAN+rVV10": -0.46, "rev-vdW-DF2": -0.38, "RPBE-D3": -0.33, "HSE06-D3": -0.51, "ωB97M-V": -0.45}, {"member": "fluorinated bixbyite Y₂O₃(111), with 9.3 F per nm²", "note": "0.5 per nm²; Br bonded to the surface's Y at 3.04 Å, hydrogen-bonded, with 1 Br–H bond much stretched, with 1 Y–F bond of the slab opened; the search also met a lower product of a reaction, at -1.79 eV in r²SCAN+rVV10; its class is unchecked against measurements; its own record has a doubt", "r²SCAN+rVV10": -0.57, "rev-vdW-DF2": -0.39, "RPBE-D3": -0.31, "HSE06-D3": -0.63, "ωB97M-V": -0.41}, {"member": "hydroxylated bixbyite Y₂O₃(111), with 3.1 bridging OH per nm²", "note": "0.5 per nm²; Br bonded to the surface's Y at 3.33 Å; the search also met a lower product of a reaction, at -3.07 eV in r²SCAN+rVV10; its class is unchecked against measurements", "r²SCAN+rVV10": -0.42, "rev-vdW-DF2": -0.33, "RPBE-D3": -0.29, "HSE06-D3": -0.46, "ωB97M-V": -0.41}], "agreement": {"margin": 0.05, "all methods": {"on_each_member's_sign": {"agree": 4, "disagree": 0}, "on_each_pair's_order": {"agree": 1, "disagree": 1, "too_close_to_tell": 4}}, "rev-vdW-DF2 against r²SCAN+rVV10": {"on_each_member's_sign": {"agree": 4, "disagree": 0}, "on_each_pair's_order": {"agree": 3, "disagree": 0, "too_close_to_tell": 3}, "mean_difference": 0.105, "mean_absolute_difference_as_percent_of_the_mean_size": 21.3, "mean_absolute_difference_in_changes_between_members_as_percent_of_their_mean_size": 66.7}, "RPBE-D3 against r²SCAN+rVV10": {"on_each_member's_sign": {"agree": 4, "disagree": 0}, "on_each_pair's_order": {"agree": 1, "disagree": 0, "too_close_to_tell": 5}, "mean_difference": 0.165, "mean_absolute_difference_as_percent_of_the_mean_size": 33.5, "mean_absolute_difference_in_changes_between_members_as_percent_of_their_mean_size": 78.4}, "HSE06-D3 against r²SCAN+rVV10": {"on_each_member's_sign": {"agree": 4, "disagree": 0}, "on_each_pair's_order": {"agree": 3, "disagree": 0, "too_close_to_tell": 3}, "mean_difference": -0.045, "mean_absolute_difference_as_percent_of_the_mean_size": 9.1, "mean_absolute_difference_in_changes_between_members_as_percent_of_their_mean_size": 19.6}, "ωB97M-V against r²SCAN+rVV10": {"on_each_member's_sign": {"agree": 4, "disagree": 0}, "on_each_pair's_order": {"agree": 2, "disagree": 0, "too_close_to_tell": 4}, "mean_difference": 0.045, "mean_absolute_difference_as_percent_of_the_mean_size": 9.1, "mean_absolute_difference_in_changes_between_members_as_percent_of_their_mean_size": 94.1}}}]}